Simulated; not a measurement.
{"formula": "CaTa3S6", "space_group": "P6_3/mcm", "property": "plasma frequency and Fermi velocity", "method": {"name": "r²SCAN", "program": "The DFT code and BoltzTraP2 26.3.1", "known_error": "In our tests on 28 metals, its plasma frequencies missed the measured ones by 13% in the median and were mostly too high, most of all in the magnets Fe and FeSn, at 1.7 and 2.6 times the measured."}, "notes": ["BoltzTraP2 interpolated the bands from 120 irreducible k-points. The sums over the Fermi surface are at 300 K, without spin–orbit coupling. The plasma frequency is Drude's, unscreened. All electrons are taken to have one mean free path λ, which isn't calculated. Correlations that make electrons heavier are left out."], "structure": {"cell": {"a": 5.799, "c": 14.265}, "sites": [["Ca", "2b", 0, 0, 0], ["Ta", "2a", 0, 0, 0.25], ["Ta", "4c", "1/3", "2/3", 0.25], ["S", "12k", 0.3359, 0, 0.1412]], "relaxed_in": "r²SCAN", "starting_structure": "a guess, made by putting other elements into another crystal's structure, and relaxing or resizing it with learned potentials"}, "values": {"plasma_frequency_eV": 2.24, "rms_fermi_velocity_1e5_m_per_s": 3.4, "resistivity_times_mean_free_path_1e-16_ohm_m2": 34.6, "lowest_plasma_frequency_eV": 0.97, "highest_plasma_frequency_eV": 2.65, "resistivity_times_mean_free_path_along_best_axis_1e-16_ohm_m2": 25.3, "resistivity_times_mean_free_path_along_worst_axis_1e-16_ohm_m2": 131}, "ground_state": {"method": "r²SCAN", "program": "dft", "energy_above_hull_meV_per_atom": 0, "magnetic_order": "none"}, "notes_on_the_results": {"notes": ["The plasma frequency is 2.65 eV in the ab plane and 0.97 along c, with a root mean square of 2.24. On their own k-mesh, these sums have 0.34 states per eV and atom at the Fermi level.", "The resistivity times λ is 25.3 × 10⁻¹⁶ Ω m² in the ab plane and 131 along c, with a harmonic mean of 34.6."]}, "run_times": {"this_property": ["r²SCAN single point with band energies, 5 runs (20 atoms, 147 k-points): from 10 s (bands at 30 k-points) to 41 s (bands at 320 k-points) on 16 vCPUs (AMD EPYC), summing to 2.1 min.", "BoltzTraP2, band interpolation and Boltzmann transport, 3 runs (20 atoms, 6 bands): from 2 s (30 irreducible k-points) to 3 s (120 irreducible k-points) on 4 vCPUs (Intel Xeon), summing to 7 s.", "Together these used 34 vCPU-minutes."]}}